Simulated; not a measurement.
{"material": "Pnnm PtGe₂(010) on R-3m AgInO₂(01-12)", "family": "metals on semiconductors and insulators", "design": {"substrate": "AgInO2", "film": "PtGe2", "fit": 1}, "method": "One abrupt interface between two stoichiometric slabs in vacuum, at 0 K, with the film strained to the substrate. Indices are on the axes of each space group's standard setting. Each crystal was relaxed beforehand in r²SCAN+rVV10 in VASP. The learned potential PET-MAD ranked its faces and endings, and with D3 chose the arrangement, and but for magnetic metals and some other magnets set the film's thinning and inner displacements and each slab's far face, which DFT holds as they are. r²SCAN+rVV10 in our DFT code (PAW, 480 eV, dipole correction) relaxed up to 6 Å on each side of the interface, and the same atoms of each slab alone, for up to three pairs of endings. The values are those of the pair with the highest work of separation less the cost of its two cuts, which is the potential's less what the bare slabs gain in DFT. Band edges are those of the unstrained bulk crystals in HSE06, plus any spin–orbit shift from r²SCAN in VASP, lined up by the atoms' potentials in each slab's middle, and followed to the interface along any field there.", "check_against_measurements": {"summary": "The barriers were compared with published measurements on 249 pairs, whatever face was measured and with a pair's two barriers related by its measured gap, and were 0.45 eV off for electrons and 0.53 for holes (root mean square), with the largest misses on wide gaps. Their differences between two substrates under one metal beat predicting none, though for electrons only narrowly without the gaps of over 5 eV, but those between two metals on one substrate didn't: they were 0.44 eV off against 0.38, though 70% of those measured at 0.2 eV or more had the right sign. The works were compared with those of 62 pairs, mostly from liquid drops on ceramics or glass and then raised by 28% (the median by which the solid metals' calculated surface energies exceed their liquids' measured surface tensions), and were 0.76 J/m² too high on average, most of all on nitrides, SiC and diamond, and their differences were worse than predicting none (1.04 against 0.54 J/m²). The dipole is unchecked. Where two metals' barriers were calculated to differ by 0.65 eV or more, the measured difference was typically a third of that, so a ranking of metals is the calculation's, and may not hold in real contacts. The 25 electron barriers that were calculated at 0.6 eV or less, with 1.5 eV or more for holes, were 0.5 eV too low on average. About a fifth of the library was added after this comparison: most of its magnets, ordered alloys and semimetals, every crystal of over 24 atoms, and those with Pr, Nd or a noble gas. Eleven electron barriers with those metals, seven of them Cr's, were then 0.77 eV off, or 0.43 without Cr on BN, which was 2.2 eV too low. Three more were stopped unfinished.", "properties": {"electron barrier": {"bar": "missed, with an error in a change of substrate of 0.63 eV, against a bar of 0.40 and 1.31 for predicting no change", "least_change_taken_as_resolved": "0.65 eV"}, "hole barrier": {"bar": "missed, with an error in a change of substrate of 0.80 eV, against a bar of 0.40 and 1.71 for predicting no change", "least_change_taken_as_resolved": "0.8 eV"}}, "failed": {"a barrier's change between two metals on one substrate": "an error of 0.44 eV, against a bar of 0.40 and 0.38 for predicting no change", "work of separation": "an error in a change of 1.04 J/m², against a bar of 0.45 and 0.54 for predicting no change"}}, "known_limit": "Against measurements of liquid metals on crystals with a gap, this method's works of separation did worse than predicting no change. They are those of ideal, clean faces, and can be many times the measured ones, above all on diamond, SiC and nitrides. Our DFT code often warns that a k-mesh, which is shifted off Γ, lacks the crystal's symmetry. For 107 bulk crystals with that warning, the HSE06 gaps were within 0.1 eV of VASP's. Its effect on the slabs is untested.", "warnings": ["Nothing tests how far the two crystals would react in time, or whether this interface could be grown. Other faces, endings or oxygen contents can give very different values."], "caution": "Some of these results are doubtful; see the notes after them.", "substrate": {"formula": "AgInO2", "space_group": "R-3m", "lattice_lengths_A": [3.275, 3.275, 18.912], "face": "(01-12)", "cells_in_the_ending": 1, "outer_planes_before_relaxing": "O, AgIn at 0.6 Å, O at 1.2 Å, O at 2.7 Å", "on_the_relaxed_bare_face": "each element's outermost atom lies at a depth of 0.0 Å for O, 0.6 Å for In and 0.7 Å for Ag", "hse06_gap_eV": 1.62, "r2scan_rvv10_gap_without_spin_orbit_coupling_eV": 0.7, "spin_orbit_coupling_included": true, "bare_ionisation_energy_eV": 6.28, "bare_electron_affinity_eV": 4.66}, "film": {"formula": "PtGe2", "space_group": "Pnnm", "lattice_lengths_A": [5.759, 6.216, 2.939], "face": "(010)", "cells_in_the_ending": 1, "outer_planes_before_relaxing": "Ge, Pt at 0.8 Å, Ge at 1.6 Å", "on_the_relaxed_bare_face": "each element's outermost atom lies at a depth of 0.0 Å for Ge and 1.0 Å for Pt", "note": "The lattice lengths are the unstrained crystal's, and the bare levels the strained film's.", "bare_work_function_eV": 4.63}, "fit": "5 cells of PtGe₂(010) on 4 of AgInO₂(01-12), with [101] along [2-1-10], in 86.2 Å² and 204 atoms; the film is strained by +1.9% and +0.1% in the plane and −0.7% along its normal", "values": {"electron_barrier_eV": -0.02, "hole_barrier_eV": 1.64, "work_of_separation_J_per_m2": 1.25, "shortest_distance_across_A": 1.88, "interface_dipole_eV": -0.01}, "standard_errors": {"electron_barrier_eV": 0.2, "hole_barrier_eV": 0.2, "interface_dipole_eV": 0.2}, "definitions": {"electron_barrier_eV": "The substrate's conduction edge less the Fermi level.", "hole_barrier_eV": "The Fermi level less the substrate's valence edge.", "work_of_separation_J_per_m2": "The energy to part the interface into two relaxed slabs, with the film still strained.", "shortest_distance_across_A": "The shortest distance between an atom of the substrate and one of the film.", "interface_dipole_eV": "How far joining raises the film's levels against the substrate's, from where a common vacuum level puts them.", "standard_errors": "Rough allowances for tied endings, a field in a slab, charge in r²SCAN's bands or a semimetal's gap on the k-mesh. They aren't statistical, and leave out the method's own error."}, "search": ["the learned potential PET-MAD, with D3's dispersion, relaxed 32 placings, and has a work of separation of 1.18 J/m² for this one", "AgInO₂ ends, before relaxing and in one cell of its face, in O, AgIn at 0.6 Å, O at 1.2 Å, O at 2.7 Å", "PtGe₂ ends, before relaxing and in one cell of its face, in Ge, Pt at 0.8 Å, Ge at 1.6 Å"], "other_endings": [], "bonding": "shortest distance across 1.88 Å (Ge–O, the film's atom first); contacts within 1.17 times their covalent radii and 0.7 Å of both atoms' shortest: Ge–O 2.3 per nm² at 1.88 Å, Ge–In 2.3 per nm² at 2.67–2.95 Å, Ge–Ag 3.5 per nm² at 2.71–2.99 Å, Pt–In 2.3 per nm² at 2.99–3.19 Å, Pt–Ag 1.2 per nm² at 3.24 Å", "structure": {"cell_A": [[6.551, 0.0, 0.0], [0.0, 13.163, 0.0], [0.0, 0.0, 50.4]], "symbols": "O Ag In O O Ag In O O Ag In O O Ag In O O Ag In O O Ag In O O Ag In O O Ag In O O Ag In O O Ag In O O Ag In O O Ag In O O Ag In O O Ag In O O Ag In O O Ag In O O Ag In O O Ag In O O Ag In O O Ag In O O Ag In O O Ag In O O Ag In O O Ag In O O Ag In O O Ag In O O Ag In O O Ag In O O Ag In O O Ag In O O Ag In O O Ag In O O Ag In O O Ag In O O Ag In O O Ag In O Ge Pt Ge Ge Pt Ge Ge Pt Ge Ge Pt Ge Ge Pt Ge Ge Pt Ge Ge Pt Ge Ge Pt Ge Ge Pt Ge Ge Pt Ge Ge Pt Ge Ge Pt Ge Ge Pt Ge Ge Pt Ge Ge Pt Ge Ge Pt Ge Ge Pt Ge Ge Pt Ge Ge Pt Ge Ge Pt Ge", "substrate_atoms": 144, "positions_from_the_learned_potential_A": [[6.55, 2.05, 7.61], [0.0, 0.08, 8.3], [1.64, 3.17, 8.24], [6.55, 4.59, 8.71], [1.64, 2.88, 10.38], [1.64, 0.89, 10.96], [0.0, 4.2, 10.88], [1.64, 5.47, 11.49], [0.0, 3.68, 13.01], [0.0, 1.69, 13.6], [1.64, 4.98, 13.6], [0.0, 6.29, 14.2], [1.64, 4.49, 15.72], [1.64, 2.51, 16.32], [0.0, 5.8, 16.32], [1.64, 0.52, 16.92], [0.0, 5.31, 18.44], [0.0, 3.32, 19.04], [1.64, 0.03, 19.04], [0.0, 1.33, 19.63], [1.64, 6.12, 21.16], [1.64, 4.14, 21.75], [0.0, 0.85, 21.75], [1.64, 2.15, 22.35], [0.0, 0.36, 23.88], [0.0, 4.95, 24.47], [1.64, 1.66, 24.47], [0.0, 2.96, 25.07], [1.66, 1.16, 26.58], [1.65, 5.75, 27.23], [0.03, 2.48, 27.16], [1.67, 3.76, 27.84], [0.06, 1.85, 29.23], [0.04, 12.98, 29.75], [1.74, 3.09, 29.91], [0.12, 4.35, 30.51], [6.55, 8.63, 7.61], [0.0, 6.66, 8.3], [1.64, 9.75, 8.24], [6.55, 11.18, 8.71], [1.64, 9.46, 10.38], [1.64, 7.47, 10.96], [0.0, 10.78, 10.88], [1.64, 12.05, 11.49], [0.0, 10.26, 13.01], [0.0, 8.27, 13.6], [1.64, 11.56, 13.6], [0.0, 12.87, 14.2], [1.64, 11.08, 15.72], [1.64, 9.09, 16.32], [0.0, 12.38, 16.32], [1.64, 7.1, 16.92], [0.0, 11.89, 18.44], [0.0, 9.9, 19.04], [1.64, 6.61, 19.04], [0.0, 7.92, 19.63], [1.64, 12.71, 21.16], [1.64, 10.72, 21.75], [0.0, 7.43, 21.75], [1.64, 8.73, 22.35], [0.0, 6.94, 23.88], [0.0, 11.53, 24.47], [1.64, 8.24, 24.47], [0.0, 9.55, 25.07], [1.61, 7.73, 26.59], [1.6, 12.3, 27.14], [6.53, 9.05, 27.17], [1.6, 10.32, 27.85], [6.51, 8.45, 29.26], [6.52, 6.38, 29.71], [1.55, 9.69, 29.99], [6.52, 11.04, 30.55], [3.27, 2.05, 7.61], [3.28, 0.08, 8.3], [4.91, 3.17, 8.24], [3.28, 4.59, 8.71], [4.91, 2.88, 10.38], [4.92, 0.89, 10.96], [3.28, 4.2, 10.88], [4.91, 5.47, 11.49], [3.28, 3.68, 13.01], [3.28, 1.69, 13.6], [4.91, 4.98, 13.6], [3.28, 6.29, 14.2], [4.91, 4.49, 15.72], [4.91, 2.51, 16.32], [3.28, 5.8, 16.32], [4.91, 0.52, 16.92], [3.28, 5.31, 18.44], [3.28, 3.32, 19.04], [4.91, 0.03, 19.04], [3.28, 1.33, 19.63], [4.91, 6.12, 21.16], [4.91, 4.14, 21.75], [3.28, 0.85, 21.75], [4.91, 2.15, 22.35], [3.28, 0.36, 23.88], [3.28, 4.95, 24.47], [4.91, 1.66, 24.47], [3.28, 2.96, 25.07], [4.94, 1.16, 26.58], [4.91, 5.73, 27.23], [3.31, 2.5, 27.14], [4.96, 3.74, 27.89], [3.32, 1.87, 29.18], [3.24, 13.01, 29.5], [4.94, 2.99, 29.99], [3.34, 4.31, 30.6], [3.27, 8.63, 7.61], [3.28, 6.66, 8.3], [4.91, 9.75, 8.24], [3.28, 11.18, 8.71], [4.91, 9.46, 10.38], [4.92, 7.47, 10.96], [3.28, 10.78, 10.88], [4.91, 12.05, 11.49], [3.28, 10.26, 13.01], [3.28, 8.27, 13.6], [4.91, 11.56, 13.6], [3.28, 12.87, 14.2], [4.91, 11.08, 15.72], [4.91, 9.09, 16.32], [3.28, 12.38, 16.32], [4.91, 7.1, 16.92], [3.28, 11.89, 18.44], [3.28, 9.9, 19.04], [4.91, 6.61, 19.04], [3.28, 7.92, 19.63], [4.91, 12.71, 21.16], [4.91, 10.72, 21.75], [3.28, 7.43, 21.75], [4.91, 8.73, 22.35], [3.28, 6.94, 23.88], [3.28, 11.53, 24.47], [4.91, 8.24, 24.47], [3.28, 9.55, 25.07], [4.89, 7.73, 26.6], [4.94, 12.31, 27.16], [3.24, 9.03, 27.19], [4.87, 10.32, 27.83], [3.19, 8.45, 29.29], [3.27, 6.37, 29.88], [4.9, 9.77, 29.91], [3.15, 11.17, 30.43], [4.56, 1.24, 42.79], [3.54, 12.26, 41.99], [1.15, 12.7, 41.33], [4.39, 12.69, 39.72], [0.24, 12.24, 39.0], [2.6, 11.78, 38.21], [4.55, 1.28, 36.68], [3.58, 12.28, 35.84], [1.17, 12.64, 35.07], [4.7, 12.8, 33.51], [0.5, 11.95, 32.81], [2.88, 11.61, 32.24], [5.87, 11.77, 42.79], [4.85, 9.62, 41.99], [2.46, 10.07, 41.33], [5.7, 10.06, 39.72], [1.55, 9.61, 39.0], [3.91, 9.15, 38.21], [5.94, 11.83, 36.66], [4.89, 9.62, 35.98], [2.49, 10.06, 35.24], [5.89, 9.97, 33.72], [1.75, 9.45, 32.94], [4.14, 9.01, 32.32], [0.63, 9.14, 42.79], [6.16, 6.99, 41.99], [3.77, 7.43, 41.33], [0.46, 7.42, 39.72], [2.86, 6.98, 39.0], [5.22, 6.52, 38.21], [0.69, 9.12, 36.71], [6.11, 6.95, 35.9], [3.72, 7.43, 35.27], [0.44, 7.39, 33.57], [2.86, 6.97, 32.99], [5.19, 6.63, 32.02], [1.94, 6.51, 42.79], [0.92, 4.36, 41.99], [5.08, 4.8, 41.33], [1.77, 4.79, 39.72], [4.17, 4.34, 39.0], [6.54, 3.88, 38.21], [1.92, 6.51, 36.73], [0.86, 4.34, 35.93], [4.97, 4.77, 35.17], [1.77, 4.84, 33.71], [4.07, 4.51, 32.89], [6.47, 4.11, 32.35], [3.25, 3.88, 42.79], [2.23, 1.73, 41.99], [6.39, 2.17, 41.33], [3.08, 2.16, 39.72], [5.48, 1.71, 39.0], [1.29, 1.25, 38.21], [3.24, 3.85, 36.7], [2.13, 1.69, 35.85], [6.29, 2.18, 35.13], [2.92, 2.18, 33.46], [5.29, 2.01, 32.8], [0.95, 1.13, 32.15]], "relaxed_positions_A": [[6.55, 2.05, 7.61], [0.0, 0.08, 8.3], [1.64, 3.17, 8.24], [6.55, 4.59, 8.71], [1.64, 2.88, 10.38], [1.64, 0.89, 10.96], [0.0, 4.2, 10.88], [1.64, 5.47, 11.49], [0.0, 3.68, 13.01], [0.0, 1.69, 13.6], [1.64, 4.98, 13.6], [0.0, 6.29, 14.2], [1.64, 4.49, 15.72], [1.64, 2.51, 16.32], [0.0, 5.8, 16.32], [1.64, 0.52, 16.92], [0.0, 5.31, 18.44], [0.0, 3.32, 19.04], [1.64, 0.03, 19.04], [0.0, 1.33, 19.63], [1.64, 6.12, 21.16], [1.64, 4.14, 21.75], [0.0, 0.85, 21.75], [1.64, 2.15, 22.35], [0.0, 0.36, 23.88], [0.0, 4.95, 24.47], [1.64, 1.66, 24.47], [0.0, 2.96, 25.07], [1.66, 1.16, 26.57], [1.65, 5.75, 27.24], [0.02, 2.47, 27.17], [1.67, 3.75, 27.85], [0.01, 1.87, 29.23], [-0.04, 12.99, 29.76], [1.73, 3.05, 29.93], [0.11, 4.35, 30.54], [6.55, 8.63, 7.61], [0.0, 6.66, 8.3], [1.64, 9.75, 8.24], [6.55, 11.18, 8.71], [1.64, 9.46, 10.38], [1.64, 7.47, 10.96], [0.0, 10.78, 10.88], [1.64, 12.05, 11.49], [0.0, 10.26, 13.01], [0.0, 8.27, 13.6], [1.64, 11.56, 13.6], [0.0, 12.87, 14.2], [1.64, 11.08, 15.72], [1.64, 9.09, 16.32], [0.0, 12.38, 16.32], [1.64, 7.1, 16.92], [0.0, 11.89, 18.44], [0.0, 9.9, 19.04], [1.64, 6.61, 19.04], [0.0, 7.92, 19.63], [1.64, 12.71, 21.16], [1.64, 10.72, 21.75], [0.0, 7.43, 21.75], [1.64, 8.73, 22.35], [0.0, 6.94, 23.88], [0.0, 11.53, 24.47], [1.64, 8.24, 24.47], [0.0, 9.55, 25.07], [1.61, 7.72, 26.58], [1.6, 12.31, 27.17], [6.53, 9.05, 27.19], [1.6, 10.33, 27.85], [6.51, 8.46, 29.27], [6.58, 6.38, 29.75], [1.55, 9.72, 29.99], [6.5, 11.05, 30.56], [3.27, 2.05, 7.61], [3.28, 0.08, 8.3], [4.91, 3.17, 8.24], [3.28, 4.59, 8.71], [4.91, 2.88, 10.38], [4.92, 0.89, 10.96], [3.28, 4.2, 10.88], [4.91, 5.47, 11.49], [3.28, 3.68, 13.01], [3.28, 1.69, 13.6], [4.91, 4.98, 13.6], [3.28, 6.29, 14.2], [4.91, 4.49, 15.72], [4.91, 2.51, 16.32], [3.28, 5.8, 16.32], [4.91, 0.52, 16.92], [3.28, 5.31, 18.44], [3.28, 3.32, 19.04], [4.91, 0.03, 19.04], [3.28, 1.33, 19.63], [4.91, 6.12, 21.16], [4.91, 4.14, 21.75], [3.28, 0.85, 21.75], [4.91, 2.15, 22.35], [3.28, 0.36, 23.88], [3.28, 4.95, 24.47], [4.91, 1.66, 24.47], [3.28, 2.96, 25.07], [4.93, 1.16, 26.57], [4.91, 5.76, 27.22], [3.3, 2.49, 27.14], [4.95, 3.77, 27.83], [3.35, 1.87, 29.19], [3.28, 13.03, 29.55], [4.94, 3.09, 29.91], [3.34, 4.32, 30.61], [3.27, 8.63, 7.61], [3.28, 6.66, 8.3], [4.91, 9.75, 8.24], [3.28, 11.18, 8.71], [4.91, 9.46, 10.38], [4.92, 7.47, 10.96], [3.28, 10.78, 10.88], [4.91, 12.05, 11.49], [3.28, 10.26, 13.01], [3.28, 8.27, 13.6], [4.91, 11.56, 13.6], [3.28, 12.87, 14.2], [4.91, 11.08, 15.72], [4.91, 9.09, 16.32], [3.28, 12.38, 16.32], [4.91, 7.1, 16.92], [3.28, 11.89, 18.44], [3.28, 9.9, 19.04], [4.91, 6.61, 19.04], [3.28, 7.92, 19.63], [4.91, 12.71, 21.16], [4.91, 10.72, 21.75], [3.28, 7.43, 21.75], [4.91, 8.73, 22.35], [3.28, 6.94, 23.88], [3.28, 11.53, 24.47], [4.91, 8.24, 24.47], [3.28, 9.55, 25.07], [4.89, 7.74, 26.59], [4.93, 12.32, 27.16], [3.24, 9.04, 27.2], [4.87, 10.33, 27.84], [3.19, 8.47, 29.3], [3.22, 6.37, 29.87], [4.89, 9.77, 29.93], [3.14, 11.19, 30.47], [4.56, 1.22, 42.81], [3.54, 12.23, 42.01], [1.15, 12.67, 41.34], [4.39, 12.66, 39.74], [0.24, 12.22, 39.01], [2.61, 11.76, 38.22], [4.58, 1.27, 36.67], [3.57, 12.26, 35.87], [1.17, 12.65, 35.1], [4.63, 12.77, 33.56], [0.47, 12.03, 32.81], [2.85, 11.61, 32.27], [5.87, 11.75, 42.81], [4.85, 9.6, 42.01], [2.46, 10.04, 41.34], [5.7, 10.03, 39.74], [1.55, 9.58, 39.01], [3.92, 9.12, 38.22], [5.94, 11.8, 36.67], [4.91, 9.61, 35.99], [2.51, 10.07, 35.26], [5.88, 10.03, 33.72], [1.73, 9.46, 32.96], [4.09, 9.02, 32.36], [0.63, 9.12, 42.81], [6.16, 6.97, 42.01], [3.77, 7.41, 41.34], [0.46, 7.4, 39.74], [2.86, 6.95, 39.01], [5.23, 6.49, 38.22], [0.7, 9.11, 36.7], [6.11, 6.93, 35.91], [3.74, 7.43, 35.29], [0.43, 7.41, 33.57], [2.84, 6.96, 33.03], [5.17, 6.62, 32.05], [1.94, 6.48, 42.81], [0.92, 4.33, 42.01], [5.08, 4.78, 41.34], [1.77, 4.76, 39.74], [4.17, 4.32, 39.01], [6.54, 3.86, 38.22], [1.93, 6.51, 36.73], [0.88, 4.33, 35.94], [5.01, 4.76, 35.18], [1.8, 4.8, 33.72], [4.12, 4.51, 32.91], [6.49, 4.06, 32.39], [3.25, 3.85, 42.81], [2.23, 1.7, 42.01], [6.39, 2.14, 41.34], [3.08, 2.13, 39.74], [5.48, 1.69, 39.01], [1.3, 1.23, 38.22], [3.26, 3.85, 36.71], [2.17, 1.68, 35.89], [6.34, 2.17, 35.15], [3.0, 2.16, 33.53], [5.36, 1.95, 32.86], [1.09, 1.22, 32.15]], "largest_force_eV_per_A": 0.036}, "notes_on_the_results": {"warnings": ["The Fermi level has reached r²SCAN's own conduction band, whose carriers hold it back, so the barriers are less sure. The edges are read just behind the relaxed atoms.", "A negative barrier's size isn't reliable, since the edges were corrected after the charge had settled, and the k-mesh misses the band's extremum. It means that there is little or no barrier, and that the other is about the gap."]}, "run_times": ["structure search with the learned potential PET-MAD and D3 (204 atoms): 452 s on 16 vCPUs (AMD EPYC).", "r²SCAN+rVV10 potentials and edges of a bulk crystal in our DFT code (4 atoms): 7 s on 16 vCPUs (Intel Xeon).", "HSE06 band edges of a bulk crystal in our DFT code (4 atoms): 6 s on 16 vCPUs (AMD EPYC).", "r²SCAN+rVV10 relaxation of a slab in our DFT code, 3 runs (60 to 204 atoms): 138 to 1,216 s each on 16 vCPUs (AMD EPYC).", "r²SCAN+rVV10 single point of a slab in our DFT code, 2 runs (144 to 204 atoms): 166 to 581 s each on 60 vCPUs (Intel Xeon).", "r²SCAN+rVV10 single point of a slab in our DFT code (60 atoms): 174 s on 16 vCPUs (Intel Xeon)."]}